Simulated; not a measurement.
{"formula": "FrZnF4", "space_group": "I4/mcm", "property": "magnetic ground state among collinear orders", "method": {"name": "r²SCAN", "program": "dft", "known_error": "On insulators without a U in our tests, it told rightly whether a magnet has a net moment or is an antiferromagnet in 124 of 135, missed measured ordered moments by 0.4 μB on average, and gave an order to 9 of 22 that really have none."}, "notes": ["The moments are spins alone, and a site's is that within a sphere whose radius is about 0.4 of its atom's shortest bond.", "A label such as F1 counts that element's sites, in the structure's order.", "The values with spin–orbit coupling rest on a further run, with no atom moved and the spins started along c. All the others leave it out.", "Nearly all the compounds of Fr from which the hull is built are copies of like elements' compounds, so a missing competing phase is likelier than usual."], "caution": "Some of these results are doubtful; see the notes after them.", "structure": {"cell": {"a": 5.698, "c": 12.566}, "sites": [["Fr", "4a", 0, 0, 0.25], ["Zn", "4d", 0, 0.5, 0], ["F", "8g", 0, 0.5, 0.1459], ["F", "8h", 0.2347, 0.7347, 0]], "relaxed_in": "r²SCAN", "starting_structure": "a guess, made by putting other elements into another crystal's structure, with its cell estimated from like compounds, by learned potentials and a fit to DFT's volumes"}, "values": {"magnetic_order": "antiferromagnetic", "kind_of_order_is_decided_in_this_method": true, "net_moment_μB_per_formula_unit": 0.0, "site_moments_μB": {"Zn": [0.29, -0.29], "F1": [0.17, -0.17], "F2": [0.16, -0.16]}, "with_spin_orbit": {"sizes_of_spin_moments_μB": {"Zn": 0.29, "F": 0.17}}, "without_it_on_the_same_k_points": {"sizes_of_spin_moments_μB": {"Zn": 0.29, "F": 0.17}}, "list_of_orders": [{"order": "the ground state's order (spins opposed in none of the Zn–Zn pairs at 4.02 Å and all at 6.32 Å)", "energy_meV_per_magnetic_atom": -8.6}, {"order": "parallel spins", "energy_meV_per_magnetic_atom": 0}, {"order": "spins opposed in half of the Zn–Zn pairs at 4.02 Å and half at 6.32 Å", "energy_meV_per_magnetic_atom": 10.1}, {"order": "spins opposed in half of the Zn–Zn pairs at 4.02 Å and all at 6.32 Å", "energy_meV_per_magnetic_atom": 11.2}, {"order": "spins opposed in all of the Zn–Zn pairs at 4.02 Å and all at 6.32 Å", "energy_meV_per_magnetic_atom": 29}]}, "ground_state": {"method": "r²SCAN", "program": "dft", "energy_above_hull_meV_per_atom": 0}, "notes_on_the_results": {"notes": ["By their coarse meshes of k-points, the list's energies can be several meV off.", "The crystal's relaxation began in space group C2/c with 12 atoms in the primitive cell, and ended within 0.03 Å of the higher symmetry of space group I4/mcm.", "Spins are parallel out to 5.70 Å, and opposed in all of the Zn–Zn pairs at 6.28 Å and in all at 7.46 Å. The spins form alternating (001) layers, 6.3 Å apart. The pairs that F bridges at over 140° are Zn–F–Zn at 4.03 Å (180°), all parallel.", "This is the lowest state found from eight collinear starts. The list's distances and energies, per Zn, are from rougher runs with fewer k-points, on the structure relaxed from parallel spins. With the two compared states relaxed and with the full k-points, this state lies 9.3 meV per Zn below parallel spins. The list leaves out further states, from +19.1 up.", "Where a spin is spread over several atoms, as here, the gap in r²SCAN was typically about half of HSE06's in our tests."]}}